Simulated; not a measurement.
{"formula": "Cs3NaGe4", "space_group": "Cmcm", "property": "band gap", "method": {"name": "HSE06, without phonons or spin–orbit coupling, but for the values that name the coupling", "program": "dft", "known_error": "In our tests on 150 semiconductors to which it gave 1 to 4 eV, HSE06 missed the measured gap by 0.3 eV on average, and was up to about 1 eV too narrow in ionic ones."}, "notes": ["HSE06's band edges were sought on its k-mesh, at points where the ground state's bands lie at or near their edges, and where its own levels pointed to a narrower gap. So a place that symmetry doesn't fix is usually taken from those bands, and is only rough.", "Coordinates of k are in the reciprocal axes of the conventional cell."], "values": {"band_gap_eV": 1.59, "gap_type": "indirect", "valence_top_at": "near k = (0.4, 0, 0.12)", "conduction_bottom_at": "zone-boundary point k = (0, 1, 0)", "least_direct_gap_eV": 1.77, "least_direct_gap_at": "zone-boundary point k = (0, 1, 0)", "band_gap_with_spin_orbit_eV": 1.59}, "structure": {"cell": {"a": 6.945, "b": 16.173, "c": 10.295}, "sites": [["Cs", "4c", 0, 0.2381, 0.25], ["Cs", "8f", 0, 0.3871, 0.554], ["Na", "4a", 0, 0, 0], ["Ge", "8f", 0, 0.166, 0.6274], ["Ge", "8g", 0.191, 0.9461, 0.25]], "relaxed_in": "r²SCAN", "starting_structure": "a guess, made by putting other elements into another crystal's structure, and relaxing or resizing it with learned potentials"}, "ground_state": {"method": "r²SCAN", "program": "dft", "energy_above_hull_meV_per_atom": 0, "band_gap_eV": 1.35, "magnetic_order": "none"}, "notes_on_the_results": {"notes": ["Spin–orbit coupling doesn't change the gap in r²SCAN on this structure, and so is taken not to change HSE06's."]}, "run_times": {"this_property": ["HSE06 single point with band energies (16 atoms, 36 k-points, bands at 6 k-points): 46 s on 32 vCPUs (Intel Xeon).", "r²SCAN+SOC single point with band energies (16 atoms, 24 k-points, with a search for the band edges over many further k-points): 26 s on 16 vCPUs (Intel Xeon).", "Together these used 31 vCPU-minutes.", "Of these, the runs added for a study of the band edges with spin–orbit coupling (methods run: r²SCAN+SOC) used 6.9 vCPU-minutes.", "A calculation may also rest on runs that weren't added for it."]}}